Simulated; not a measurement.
{"material": "A monolayer of Sn₂SSe (Sn and S above, Sn and Se below), of SnS's type, with 180° walls", "series": ["180° walls in monolayers of SnS's type, with X and S above, X and Se below: the element X changes", "180° walls in monolayers of SnS's type, with Sn and X above, Sn and Se below: the element X changes", "180° walls in monolayers of SnS's type, with Sn and S above, Sn and X below: the element X changes"], "method": "Plane-wave PAW DFT in VASP, with static nuclei and no spin or spin–orbit coupling, for a free-standing layer. The layer's type of structure is assumed, and it may never have been made in that form. Stripes of the two polarities, with two uncharged walls along the first lattice vector, are relaxed in r²SCAN+rVV10, PBEsol and LDA, each on its own uniform layer's lattice, at 400 eV and 8×1 k-points in the wider cell. The starts aren't shaken, so a wall may be at a minimum or at the top of its barrier to motion, and no reconstruction was searched for. The FFT grids are set by hand, so that compared runs share them, and VASP warns wherever one is under its accurate size.", "definitions": "The layer has two puckered planes, in a rectangular cell of 4 atoms. Its polar shift is the metals' along x (armchair), against the chalcogens that they face across the layer. A wall's energy is half the stripes' over the uniform layer's in the same cell, per length, and is negative if stripes are preferred. It's a lone wall's only where the stripes reach nearly the whole uniform shift. Its width is twice the uniform shift over the steepest gradient between rows, and so can't be much under their spacing. This layer's rows alternate even with no walls, so for the width and the share each row's shift is scaled by its own uniform one. The share is then a mean over neighbouring rows.", "known_errors": ["These walls weren't checked against measurements. Their energy follows the depth of the polar well, which differs widely between the methods."], "doubts": ["Some of these results are doubtful; see the notes after them."], "walls that start on a row with an upper metal, in a period of 6 cells": {"energy_of_a_wall_meV_per_A": {"r²SCAN+rVV10": 58.53, "PBEsol": 9.09, "LDA": 7.63}, "share_of_the_uniform_shift_that_the_stripes_reach": {"r²SCAN+rVV10": 0.88, "PBEsol": 0.5, "LDA": 0.37}, "r²SCAN+rVV10": {"distance_between_walls_A": 12.2, "polar_shift_of_each_row_A": [0.0, 0.165, 0.483, 0.274, 0.483, 0.165, 0.0, -0.165, -0.483, -0.274, -0.483, -0.165], "polar_shifts_of_the_first_two_rows_with_no_walls_A": [0.494, 0.346]}}, "walls that start on a row with an upper metal, in a period of 10 cells": {"energy_of_a_wall_meV_per_A": {"r²SCAN+rVV10": 59.67, "PBEsol": 10.39, "LDA": 9.17}, "width_A": {"r²SCAN+rVV10": 7.9}, "share_of_the_uniform_shift_that_the_stripes_reach": {"r²SCAN+rVV10": 0.99, "PBEsol": 0.84, "LDA": 0.8}, "r²SCAN+rVV10": {"distance_between_walls_A": 20.3, "polar_shift_of_each_row_A": [0.0, 0.18, 0.495, 0.317, 0.492, 0.34, 0.492, 0.317, 0.495, 0.18, 0.0, -0.18, -0.495, -0.317, -0.492, -0.34, -0.492, -0.317, -0.495, -0.18], "polar_shifts_of_the_first_two_rows_with_no_walls_A": [0.494, 0.346]}}, "walls that start between two rows, in a period of 6 cells": {"it_ends": {"r²SCAN+rVV10": "on a row with a lower metal"}, "energy_of_a_wall_meV_per_A": {"r²SCAN+rVV10": 54.99, "PBEsol": 9.08, "LDA": 7.63}, "share_of_the_uniform_shift_that_the_stripes_reach": {"r²SCAN+rVV10": 0.87, "PBEsol": 0.52, "LDA": 0.39}, "r²SCAN+rVV10": {"distance_between_walls_A": 12.2, "polar_shift_of_each_row_A": [-0.378, 0.011, 0.379, 0.269, 0.485, 0.256, 0.378, -0.011, -0.379, -0.269, -0.485, -0.256], "polar_shifts_of_the_first_two_rows_with_no_walls_A": [0.494, 0.346]}}, "walls that start between two rows, in a period of 10 cells": {"it_ends": {"r²SCAN+rVV10": "on a row with a lower metal"}, "energy_of_a_wall_meV_per_A": {"r²SCAN+rVV10": 55.93, "PBEsol": 10.38, "LDA": 9.16}, "width_A": {"r²SCAN+rVV10": 5.1}, "share_of_the_uniform_shift_that_the_stripes_reach": {"r²SCAN+rVV10": 0.99, "PBEsol": 0.83, "LDA": 0.8}, "r²SCAN+rVV10": {"distance_between_walls_A": 20.3, "polar_shift_of_each_row_A": [-0.386, 0.005, 0.387, 0.287, 0.493, 0.336, 0.493, 0.336, 0.496, 0.281, 0.386, -0.005, -0.387, -0.287, -0.493, -0.336, -0.493, -0.336, -0.496, -0.281], "polar_shifts_of_the_first_two_rows_with_no_walls_A": [0.494, 0.346]}}, "walls that start on a row with a lower metal, in a period of 6 cells": {"energy_of_a_wall_meV_per_A": {"r²SCAN+rVV10": 54.94, "PBEsol": 9.08, "LDA": 7.63}, "share_of_the_uniform_shift_that_the_stripes_reach": {"r²SCAN+rVV10": 0.86, "PBEsol": 0.52, "LDA": 0.4}, "r²SCAN+rVV10": {"distance_between_walls_A": 12.2, "polar_shift_of_each_row_A": [-0.38, 0.0, 0.38, 0.26, 0.483, 0.26, 0.38, 0.0, -0.38, -0.26, -0.483, -0.26], "polar_shifts_of_the_first_two_rows_with_no_walls_A": [0.494, 0.346]}}, "walls that start on a row with a lower metal, in a period of 10 cells": {"energy_of_a_wall_meV_per_A": {"r²SCAN+rVV10": 55.86, "PBEsol": 10.38, "LDA": 9.16}, "width_A": {"r²SCAN+rVV10": 5.2}, "share_of_the_uniform_shift_that_the_stripes_reach": {"r²SCAN+rVV10": 0.98, "PBEsol": 0.83, "LDA": 0.8}, "r²SCAN+rVV10": {"distance_between_walls_A": 20.3, "polar_shift_of_each_row_A": [-0.389, 0.0, 0.389, 0.283, 0.493, 0.336, 0.492, 0.336, 0.493, 0.283, 0.389, 0.0, -0.389, -0.283, -0.493, -0.336, -0.492, -0.336, -0.493, -0.283], "polar_shifts_of_the_first_two_rows_with_no_walls_A": [0.494, 0.346]}}, "lower_wall_in_the_wider_stripes": {"r²SCAN+rVV10": "on a row with a lower metal", "PBEsol": "too close to tell", "LDA": "too close to tell"}, "methods_agree_on_its_energy's_sign": "yes", "r²SCAN+rVV10_structure_of_the_wider_stripes_with_walls_on_a_row_with_a_lower_metal": {"cell_A": [[4.452, 0.0, 0.0], [0.0, 40.6151, 0.0], [0.0, 0.0, 17.0]], "fractional_positions": {"Sn": "0.9518 0.9997 0.5848; 0.5455 0.0500 0.4156; 0.1391 0.1003 0.5848; 0.6128 0.1501 0.4148; 0.1677 0.2003 0.5865; 0.6313 0.2500 0.4132; 0.1697 0.3000 0.5862; 0.6313 0.3500 0.4132; 0.1677 0.3997 0.5865; 0.6128 0.4499 0.4148; 0.1391 0.4997 0.5848; 0.5455 0.5500 0.4156; 0.9518 0.6003 0.5848; 0.4782 0.6501 0.4148; 0.9232 0.7003 0.5865; 0.4596 0.7500 0.4132; 0.9212 0.8000 0.5862; 0.4596 0.8500 0.4132; 0.9232 0.8997 0.5865; 0.4782 0.9499 0.4148", "S": "0.5455 0.0500 0.5650; 0.5491 0.1498 0.5647; 0.5559 0.2501 0.5632; 0.5559 0.3499 0.5632; 0.5491 0.4502 0.5647; 0.5455 0.5500 0.5650; 0.5418 0.6498 0.5647; 0.5350 0.7501 0.5632; 0.5350 0.8499 0.5632; 0.5418 0.9502 0.5647", "Se": "0.0393 0.0003 0.4290; 0.0516 0.0997 0.4290; 0.0570 0.1998 0.4308; 0.0591 0.3000 0.4304; 0.0570 0.4002 0.4308; 0.0516 0.5003 0.4290; 0.0393 0.5997 0.4290; 0.0339 0.6998 0.4308; 0.0318 0.8000 0.4304; 0.0339 0.9002 0.4308"}}, "notes_on_the_results": {"doubts": ["In PBEsol and LDA even the wider stripes stay under 90% of the uniform shift, so the walls overlap. Their energy then isn't a lone wall's, and no width is given."]}, "run_times": ["r²SCAN+rVV10 relaxation in VASP, 2 runs (4 atoms): 422 to 625 s each on 8 vCPUs (AMD EPYC).", "r²SCAN+rVV10 relaxation in VASP (4 atoms): 608 s on 16 vCPUs (AMD EPYC).", "r²SCAN+rVV10 relaxation in VASP, 15 runs (24 to 40 atoms): 485 to 5,699 s each on 32 vCPUs (AMD EPYC, Intel Xeon).", "PBEsol relaxation in VASP, 3 runs (4 atoms): 252 to 659 s each on 8 vCPUs (AMD EPYC).", "PBEsol relaxation in VASP, 11 runs (24 to 40 atoms): 217 to 2,553 s each on 32 vCPUs (AMD EPYC, Intel Xeon).", "LDA relaxation in VASP, 3 runs (4 atoms): 139 to 415 s each on 8 vCPUs (AMD EPYC).", "LDA relaxation in VASP, 11 runs (24 to 40 atoms): 133 to 1,902 s each on 32 vCPUs (AMD EPYC, Intel Xeon)."]}